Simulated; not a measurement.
{"formula": "In2O(AsO4)", "space_group": "P-1", "property": "effective masses", "method": {"name": "r²SCAN without spin–orbit coupling or phonons, as the bare bands' conductivity masses, averaged over each edge's carriers at 300 K", "program": "The DFT code and BoltzTraP2 26.3.1", "known_error": "In our tests against HSE06 with spin–orbit coupling, r²SCAN's mean masses were 8% off for the electrons of 12 semiconductors and 13% off for the holes of nine, which were mostly too light."}, "notes": ["A carrier's mass is the harmonic mean over directions.", "The distance to the next band is the least at one k-point, among the states within 0.1 eV of the edge.", "Coordinates of k are in the reciprocal axes of the conventional cell.", "The remaining notes are on the crystal's structure and ground state.", "The gap of an oxide of Zn, Cd, In or tetravalent Sn in r²SCAN is often half the real one."], "structure": {"cell": {"a": 5.326, "b": 6.494, "c": 6.962, "alpha": 107.34, "beta": 109.08, "gamma": 95.24}, "sites": [["In", "2i", 0.0642, 0.2852, 0.0115], ["In", "2i", 0.3373, 0.8735, 0.7398], ["As", "2i", 0.3359, 0.3201, 0.6011], ["O", "2i", 0.0846, 0.3081, 0.3714], ["O", "2i", 0.1981, 0.1679, 0.7168], ["O", "2i", 0.2557, 0.9842, 0.038], ["O", "2i", 0.3954, 0.7726, 0.4395], ["O", "2i", 0.4597, 0.5787, 0.7874]], "relaxed_in": "r²SCAN", "starting_structure": "a guess, made by putting other elements into another crystal's structure, and relaxing or resizing it with learned potentials"}, "values": {"electron_mass_mₑ": 0.63, "electron_masses_by_direction_mₑ": {"at 18° from [1−11]": 0.35, "at 20° from a": 0.59, "at 10° from [111]": 4.7}, "electron_density_of_states_mass_mₑ": 1.0, "effective_density_of_conduction_states_at_300_K_per_cm3": 2.6e+19, "conduction_bottom_at": "zone-boundary point k = (0, 0.5, 0)", "distance_to_the_next_conduction_band_eV": 1.79, "hole_mass_mₑ": 3.0, "hole_masses_by_direction_mₑ": {"at 14° from [1−11]": 1.5, "at 25° from a": 4.4, "at 18° from [111]": 8.6}, "hole_density_of_states_mass_mₑ": 6.1, "effective_density_of_valence_states_at_300_K_per_cm3": 3.7e+20, "valence_top_at": "zone-boundary point k = (0.5, −0.5, 0)", "distance_to_the_next_valence_band_eV": 0.88}, "ground_state": {"method": "r²SCAN", "program": "dft", "energy_above_hull_meV_per_atom": 62, "magnetic_order": "none"}, "run_times": {"this_property": ["r²SCAN single point with band energies, 5 runs (16 atoms, 48 k-points): from 11 s (bands at 136 k-points) to 21 s (bands at 320 k-points) on 16 vCPUs (AMD EPYC), summing to 80 s.", "r²SCAN single point with band energies (16 atoms, 48 k-points, bands at 1 k-point): 10 s on 4 vCPUs (AMD EPYC).", "BoltzTraP2, band interpolation and Boltzmann transport (16 atoms, 2 bands, 652 irreducible k-points): 12 s on 4 vCPUs (AMD EPYC).", "Together these used 23 vCPU-minutes."]}}